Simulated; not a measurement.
{"step": "CH3CH2CH3* → CH3CH2CH2* + H*", "face": "NbSi₂(10-12)", "method": "r²SCAN+rVV10 single points in two plane-wave PAW programs, our DFT code and VASP 6.6.1 (at 600 eV, mostly on its GW or hard potentials, with real-space projectors and from a rough start in RPBE), on a saddle and the minima on its two sides, as rev-vdW-DF2 made them from a learned potential's path. They share the slab of 87 atoms, the k-mesh and the smearing. Both values are without spin, so that they can be compared. rev-vdW-DF2 found no moment at the saddle, though r²SCAN may have a lower, magnetic state. The minima needn't be the lowest states of the reactants and products, and a star marks what is adsorbed. This tests the programs, and says nothing of the functional's own error.", "bonded": {"before": "no bond to the slab", "top": "C to 1 Nb; H to 1 Nb and 1 Si", "after": "C to 1 Si; H to 1 Nb and 1 Si; H to 1 Nb"}, "top_above_the_minimum_before_it_eV": {"our DFT code": 1.226, "VASP": 1.221, "difference": "0.005 eV, 0.4% of their mean size"}, "top_above_the_minimum_after_it_eV": {"our DFT code": 1.026, "VASP": 1.026, "difference": "0.000 eV, 0.0% of their mean size"}, "run_times": ["r²SCAN+rVV10 single point on a slab in our DFT code, with a search for lower electronic states, 3 runs (98 atoms): 143 to 194 s each on 16 vCPUs (AMD EPYC)."]}